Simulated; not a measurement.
{"formula": "Ag4HgSi2S7", "space_group": "Cc", "property": "surface energy and band edges", "of": {"face": "(3 3 -2)", "terminations": ["Ag2S4 (out of Ag5Hg2Si4S13), with 2 Ag (out of Ag2S) at 0.19 Å, Ag3HgSi4S9 (out of Ag5Hg2Si4S13) at 1.80 Å and Ag2S at 2.16 Å beneath it as cut", "Ag2HgS4 (out of Ag5Hg2Si4S13), with Ag at 0.35 Å, S (out of Ag2S) at 1.40 Å, Ag3Hg2Si4S9 (out of Ag5Hg2Si4S13) at 1.91 Å and Ag at 2.30 Å beneath it as cut"]}, "method": {"name": "r²SCAN on a slab", "program": "dft"}, "notes": ["The cut isn't flat, but goes round some atoms.", "The cut breaks 8.0 Ag–S (2.48 to 2.72 Å), 1.9 Hg–S (2.54 to 2.58 Å) and 0.3 Si–S (2.24 Å) bonds per nm², for the two new faces together.", "The slab's two sides differ, so its energy and stress are their means, and any pair of numbers is in the order of the terminations.", "The slab is bare and stoichiometric. A learned potential (PET-OMat) chose its cut.", "The values leave out spin–orbit coupling.", "The remaining notes are on the crystal's structure and ground state.", "r²SCAN puts Cu's and Ag's filled d levels too high, so such a compound's gap is typically 0.6 to 1.1 eV too narrow, and can close."], "caution": "Some of these results are doubtful; see the notes after them.", "structure": {"cell": {"a": 17.298, "b": 6.697, "c": 10.551, "beta": 92.41}, "sites": [["Ag", "4a", 0, 0.0954, 0], ["Ag", "4a", 0.0646, 0.2739, 0.3649], ["Ag", "4a", 0.2174, 0.3046, 0.0668], ["Ag", "4a", 0.2758, 0.1708, 0.4532], ["Hg", "4a", 0.4316, 0.1592, 0.1908], ["Si", "4a", 0.1395, 0.1824, 0.7101], ["Si", "4a", 0.3482, 0.3282, 0.7813], ["S", "4a", 0.0545, 0.3259, 0.8217], ["S", "4a", 0.1091, 0.1144, 0.1686], ["S", "4a", 0.1616, 0.3414, 0.5456], ["S", "4a", 0.2436, 0.1739, 0.8443], ["S", "4a", 0.316, 0.3674, 0.2509], ["S", "4a", 0.3888, 0.1913, 0.6142], ["S", "4a", 0.4277, 0.2799, 0.9348]], "relaxed_in": "r²SCAN", "starting_structure": "a guess, made by putting other elements into another crystal's structure, and relaxing or resizing it with learned potentials", "slab": {"atoms": 252, "thickness_A": 17.5, "surface_cell": {"a": 9.27, "b": 33.98, "gamma": 84.6}}}, "values": {"mean_surface_energy_J_per_m2": null, "ionisation_energy_eV": null, "electron_affinity_eV": null}, "ground_state": {"method": "r²SCAN", "program": "dft", "energy_above_hull_meV_per_atom": 3, "magnetic_order": "none"}, "notes_on_the_results": {"notes": ["As cut, the slab has an electric field inside, from a polar cut or from charge that passes between its sides, and it wasn't relaxed. Another termination of this face needn't have one. Such a field tilts a slab's levels, and makes its energy depend on its thickness. So its figures are unreliable, and none is given as a value."], "on_the_method": {"known_error": "None applies, since it gives no value."}}, "run_times": {"this_property": ["The learned potential PET-OMat, first guess at the structure, which DFT may not use (28 atoms): 15 s on 4 vCPUs (AMD EPYC).", "The learned potential PET-OMat, screening and relaxations of candidate slabs, 8 runs: from 13 s (at most 128 atoms) to 14 min (at most 128 atoms, 16 faces) on 16 vCPUs (AMD EPYC), summing to 36 min.", "r²SCAN single point, 29 runs: from 13 s (56 atoms, 9 k-points) to 14 min (168 atoms, 27 k-points, cell with vacuum) on 16 vCPUs, summing to 1.7 h.", "r²SCAN single point, 3 runs (28 atoms): from 23 s (18 k-points) to 48 s (24 k-points) on 4 vCPUs (AMD EPYC), summing to 1.7 min.", "r²SCAN single point, 3 runs (252 atoms, cell with vacuum): from 4.1 min (3 k-points) to 15 min (12 k-points) on 32 vCPUs, summing to 33 min.", "r²SCAN relaxation in a fixed cell, 3 runs (cell with vacuum): from 3.7 min (84 atoms, 4 k-points, 13 steps) to 11 min (140 atoms, 9 k-points, 9 steps) on 16 vCPUs (AMD EPYC), summing to 21 min.", "r²SCAN single point with band energies, 2 runs: 14 s (28 atoms, 30 k-points, bands at 1 k-point) and 13 min (140 atoms, 20 k-points, bands at 14 k-points, cell with vacuum) on 16 vCPUs (AMD EPYC).", "r²SCAN single point with band energies (28 atoms, 15 k-points, bands at 1 k-point): 26 s on 4 vCPUs (AMD EPYC).", "HSE06 single point with band energies (28 atoms, 30 k-points, bands at 2 k-points): 74 s on 32 vCPUs (AMD EPYC).", "Together these used 65 vCPU-hours.", "These runs were for 11 cuts of its faces together."]}}